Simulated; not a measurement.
{"series": "incorporation of an adatom, as the dopant changes (its sublattice: cation sites; crystal: AlN; face: (10-10); cover: none)", "what_changes": "the dopant", "about": "These values are gathered from the members' own records, and the series may have further members that aren't given here. A pair of members is compared in the methods that have both. The methods disagree on it if two put it in opposite orders, each by more than any stated margin, and it's otherwise too close to tell if one is within that margin. Signs are counted likewise. A percentage is null where the mean size is within the margin. Agreement between methods doesn't show that they're right.", "quantities": [{"quantity": "the incorporation energy, in eV", "methods_and_checks": ["Plane-wave PAW DFT on slabs in the DFT code, with no zero-point terms. A learned potential proposed the structures, r²SCAN+rVV10 converged them, and any other method is a single point on those. This sort of energy hasn't been checked against measurements. RPBE has no dispersion term, so can put a state that dispersion binds, as it does a large adsorbed molecule, far too high. The methods' agreement is therefore also counted without it."], "members": [{"member": "Be", "r²SCAN+rVV10": -0.52, "HSE06-D3(BJ)": -0.55, "rev-vdW-DF2": -0.76, "RPBE": -0.77, "ωB97M-V": -0.74}, {"member": "Ga", "r²SCAN+rVV10": 1.51, "HSE06-D3(BJ)": 1.55, "rev-vdW-DF2": 1.53, "RPBE": 1.57, "ωB97M-V": 1.56}, {"member": "Ge", "r²SCAN+rVV10": 1.31, "HSE06-D3(BJ)": 1.23, "rev-vdW-DF2": 1.16, "RPBE": 1.22, "ωB97M-V": 1.07}, {"member": "In", "r²SCAN+rVV10": 2.21, "HSE06-D3(BJ)": 2.28, "rev-vdW-DF2": 2.17, "RPBE": 2.25, "ωB97M-V": 2.23}, {"member": "Mg", "r²SCAN+rVV10": 0.42, "HSE06-D3(BJ)": 0.43, "rev-vdW-DF2": 0.41, "RPBE": 0.41, "ωB97M-V": 0.3}, {"member": "Sc", "r²SCAN+rVV10": -0.46, "HSE06-D3(BJ)": -0.61, "rev-vdW-DF2": -0.54, "RPBE": -0.49}, {"member": "Si", "r²SCAN+rVV10": 0.05, "HSE06-D3(BJ)": 0.12, "rev-vdW-DF2": 0.06, "RPBE": 0.14}, {"member": "Zn", "r²SCAN+rVV10": 1.56, "HSE06-D3(BJ)": 1.53, "rev-vdW-DF2": 1.56, "RPBE": 1.66, "ωB97M-V": 1.42}], "agreement": {"margin": 0.03, "all methods but RPBE": {"on_each_member's_sign": {"agree": 8, "disagree": 0}, "on_each_pair's_order": {"agree": 26, "disagree": 2}}, "all methods": {"on_each_member's_sign": {"agree": 8, "disagree": 0}, "on_each_pair's_order": {"agree": 26, "disagree": 2}}, "HSE06-D3(BJ) against r²SCAN+rVV10": {"on_each_member's_sign": {"agree": 8, "disagree": 0}, "on_each_pair's_order": {"agree": 26, "disagree": 1, "too_close_to_tell": 1}, "mean_difference": -0.0125, "mean_absolute_difference_as_percent_of_the_mean_size": 6.0, "mean_absolute_difference_in_changes_between_members_as_percent_of_their_mean_size": 7.4}, "rev-vdW-DF2 against r²SCAN+rVV10": {"on_each_member's_sign": {"agree": 8, "disagree": 0}, "on_each_pair's_order": {"agree": 27, "disagree": 0, "too_close_to_tell": 1}, "mean_difference": -0.0613, "mean_absolute_difference_as_percent_of_the_mean_size": 6.8, "mean_absolute_difference_in_changes_between_members_as_percent_of_their_mean_size": 8.4}, "ωB97M-V against r²SCAN+rVV10": {"on_each_member's_sign": {"agree": 6, "disagree": 0}, "on_each_pair's_order": {"agree": 14, "disagree": 1}, "mean_difference": -0.108, "mean_absolute_difference_as_percent_of_the_mean_size": 10.5, "mean_absolute_difference_in_changes_between_members_as_percent_of_their_mean_size": 12.7}, "RPBE against r²SCAN+rVV10": {"on_each_member's_sign": {"agree": 8, "disagree": 0}, "on_each_pair's_order": {"agree": 28, "disagree": 0}, "mean_difference": -0.0113, "mean_absolute_difference_as_percent_of_the_mean_size": 8.3, "mean_absolute_difference_in_changes_between_members_as_percent_of_their_mean_size": 10.6}}}]}